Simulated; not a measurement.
{"material": "Pnma YF₃(010) on P6₃/mmc BN(0001)", "family": "junctions of semiconductors and insulators", "design": {"substrate": "BN", "film": "YF3", "fit": 1}, "method": "One abrupt interface between two stoichiometric slabs in vacuum, at 0 K, with the film strained to the substrate. Indices are on the axes of each space group's standard setting. Each crystal was relaxed beforehand in r²SCAN+rVV10 in VASP. The learned potential PET-MAD ranked its faces and endings, and with D3 chose the arrangement, and but for magnetic metals and some other magnets set the film's thinning and inner displacements and each slab's far face, which DFT holds as they are. r²SCAN+rVV10 in our DFT code (PAW, 480 eV, dipole correction) relaxed up to 6 Å on each side of the interface, and the same atoms of each slab alone, for up to three pairs of endings. The values are those of the pair with the highest work of separation less the cost of its two cuts, which is the potential's less what the bare slabs gain in DFT. Band edges are those of the unstrained bulk crystals in HSE06, plus any spin–orbit shift from r²SCAN in VASP, lined up by the atoms' potentials in each slab's middle, and followed to the interface along any field there.", "check_against_measurements": {"summary": "The valence offsets were compared with published measurements on 103 pairs, whatever face was measured, and the conduction offsets on 40, many of them derived from measured gaps. They were 0.91 and 0.93 eV off (root mean square). Half of the valence offsets were within 0.38 eV, but 19 missed by over 1 eV, and the worst by 3.9 eV. Sorted afterwards, those with a face that is said to be made neutral by a partly filled plane, or with a warning of a field, did no better than predicting no change, and those with a gap of over 6 eV were about 1.2 eV off. The work and the dipole are unchecked. About a fifth of the library was added after this comparison: most of its magnets, ordered alloys and semimetals, every crystal of over 24 atoms, and those with Pr, Nd or a noble gas.", "properties": {"valence offset": {"bar": "missed, with a mean error in a change of 0.92 eV, against a bar of 0.35 and 1.76 for predicting no change", "least_change_taken_as_resolved": "0.95 eV"}, "conduction offset": {"bar": "missed, with a mean error in a change of 0.70 eV, against a bar of 0.35 and 1.42 for predicting no change", "least_change_taken_as_resolved": "0.95 eV"}}}, "warnings": ["Nothing tests how far the two crystals would react in time, or whether this interface could be grown. Other faces, endings or oxygen contents can give very different values."], "substrate": {"formula": "BN", "space_group": "P6_3/mmc", "lattice_lengths_A": [2.502, 2.502, 6.471], "face": "(0001)", "cells_in_the_ending": 1, "outer_planes_before_relaxing": "BN, BN at 3.2 Å", "on_the_relaxed_bare_face": "each element's outermost atom lies at a depth of 0.0 Å for B and 0.0 Å for N", "hse06_gap_eV": 5.52, "r2scan_rvv10_gap_without_spin_orbit_coupling_eV": 4.72, "spin_orbit_coupling_included": false, "bare_ionisation_energy_eV": 6.59, "bare_electron_affinity_eV": 1.07}, "film": {"formula": "YF3", "space_group": "Pnma", "lattice_lengths_A": [6.37, 6.835, 4.34], "face": "(010)", "cells_in_the_ending": 1, "outer_planes_before_relaxing": "F₂, Y₂F₂ at 1.3 Å, F₂ at 2.6 Å", "on_the_relaxed_bare_face": "each element's outermost atom lies at a depth of 0.0 Å for F and 1.3 Å for Y", "note": "The lattice lengths are the unstrained crystal's, and the bare levels the strained film's.", "hse06_gap_eV": 10.31, "r2scan_rvv10_gap_without_spin_orbit_coupling_eV": 8.72, "spin_orbit_coupling_included": true, "bare_ionisation_energy_eV": 10.85, "bare_electron_affinity_eV": 0.54}, "fit": "2 cells of YF₃(010) on 10 of BN(0001), with [001] along [1-100], in 54.2 Å² and 216 atoms; the film is strained by −0.1% and −1.8% in the plane and +0.9% along its normal", "values": {"valence_offset_eV": -4.12, "conduction_offset_eV": 0.68, "work_of_separation_J_per_m2": 0.27, "shortest_distance_across_A": 2.82, "interface_dipole_eV": 0.15, "alignment": "straddling (type I), with the lower conduction edge in BN and the higher valence edge in BN"}, "standard_errors": {}, "definitions": {"valence_offset_eV": "The film's valence edge less the substrate's.", "conduction_offset_eV": "The film's conduction edge less the substrate's.", "work_of_separation_J_per_m2": "The energy to part the interface into two relaxed slabs, with the film still strained.", "shortest_distance_across_A": "The shortest distance between an atom of the substrate and one of the film.", "interface_dipole_eV": "How far joining raises the film's levels against the substrate's, from where a common vacuum level puts them."}, "search": ["the learned potential PET-MAD, with D3's dispersion, relaxed 32 placings, and has a work of separation of 0.33 J/m² for this one", "BN ends, before relaxing and in one cell of its face, in BN, BN at 3.2 Å", "YF₃ ends, before relaxing and in one cell of its face, in F₂, Y₂F₂ at 1.3 Å, F₂ at 2.6 Å"], "other_endings": [], "bonding": "shortest distance across 2.82 Å (F–B, the film's atom first); contacts within 1.17 times their covalent radii and 0.7 Å of both atoms' shortest: none", "structure": {"cell_A": [[0.0, 4.334, 0.0], [-12.511, 0.0, 0.0], [0.0, 0.0, 53.76]], "symbols": "B N B N B N B N B N B N B N B N B N B N B N B N B N B N B N B N B N B N B N B N B N B N B N B N B N B N B N B N B N B N B N B N B N B N B N B N B N B N B N B N B N B N B N B N B N B N B N B N B N B N B N B N B N B N B N B N B N B N B N B N F F Y Y F F F F F F Y Y F F F F F F Y Y F F F F F F Y Y F F F F F F Y Y F F F F F F Y Y F F F F F F Y Y F F F F F F Y Y F F F F F F Y Y F F F F F F Y Y F F F F F F Y Y F F F F F F Y Y F F F F", "substrate_atoms": 120, "positions_from_the_learned_potential_A": [[-9.99, 1.44, 7.27], [-8.74, 0.72, 7.27], [-8.77, 0.71, 10.6], [-10.02, 1.44, 10.6], [-10.01, 1.44, 13.96], [-8.76, 0.72, 13.96], [-8.76, 0.72, 17.2], [-10.01, 1.44, 17.2], [-10.0, 1.44, 20.57], [-8.75, 0.72, 20.56], [-8.75, 0.71, 23.89], [-10.0, 1.43, 23.92], [-11.24, 3.61, 7.27], [-9.99, 2.89, 7.27], [-10.02, 2.88, 10.6], [-11.27, 3.6, 10.6], [-11.26, 3.61, 13.96], [-10.01, 2.89, 13.96], [-10.01, 2.89, 17.2], [-11.26, 3.61, 17.2], [-11.25, 3.61, 20.57], [-10.0, 2.89, 20.56], [-10.0, 2.88, 23.92], [-11.26, 3.6, 23.96], [-7.49, 1.44, 7.27], [-6.24, 0.72, 7.27], [-6.27, 0.71, 10.6], [-7.52, 1.44, 10.6], [-7.51, 1.44, 13.96], [-6.26, 0.72, 13.96], [-6.26, 0.72, 17.2], [-7.51, 1.44, 17.2], [-7.5, 1.44, 20.56], [-6.25, 0.72, 20.55], [-6.25, 0.72, 23.85], [-7.5, 1.44, 23.86], [-8.74, 3.61, 7.27], [-7.49, 2.89, 7.27], [-7.52, 2.88, 10.6], [-8.77, 3.6, 10.6], [-8.76, 3.61, 13.96], [-7.51, 2.89, 13.96], [-7.51, 2.89, 17.2], [-8.76, 3.61, 17.2], [-8.75, 3.61, 20.56], [-7.5, 2.89, 20.55], [-7.5, 2.88, 23.87], [-8.76, 3.6, 23.87], [-4.99, 1.44, 7.27], [-3.74, 0.72, 7.27], [-3.76, 0.71, 10.6], [-5.01, 1.44, 10.6], [-5.0, 1.44, 13.96], [-3.75, 0.72, 13.96], [-3.75, 0.72, 17.2], [-5.0, 1.44, 17.2], [-5.0, 1.44, 20.56], [-3.74, 0.72, 20.55], [-3.75, 0.71, 23.87], [-5.0, 1.44, 23.8], [-6.24, 3.61, 7.27], [-4.99, 2.89, 7.27], [-5.01, 2.88, 10.6], [-6.27, 3.6, 10.6], [-6.26, 3.61, 13.96], [-5.0, 2.89, 13.96], [-5.0, 2.89, 17.2], [-6.26, 3.61, 17.2], [-6.25, 3.61, 20.55], [-5.0, 2.89, 20.55], [-5.0, 2.88, 23.85], [-6.25, 3.6, 23.88], [-2.49, 1.44, 7.27], [-1.23, 0.72, 7.27], [-1.26, 0.71, 10.6], [-2.51, 1.44, 10.6], [-2.5, 1.44, 13.96], [-1.25, 0.72, 13.96], [-1.25, 0.72, 17.2], [-2.5, 1.44, 17.2], [-2.49, 1.44, 20.56], [-1.24, 0.72, 20.56], [-1.25, 0.71, 23.93], [-2.5, 1.43, 23.92], [-3.74, 3.61, 7.27], [-2.49, 2.89, 7.27], [-2.51, 2.88, 10.6], [-3.76, 3.6, 10.6], [-3.75, 3.61, 13.96], [-2.5, 2.89, 13.96], [-2.5, 2.89, 17.2], [-3.75, 3.61, 17.2], [-3.74, 3.61, 20.56], [-2.49, 2.89, 20.56], [-2.5, 2.88, 23.9], [-3.75, 3.6, 23.87], [-12.49, 1.44, 7.27], [-11.24, 0.72, 7.27], [-11.27, 0.71, 10.6], [-0.01, 1.44, 10.6], [0.0, 1.44, 13.96], [-11.26, 0.72, 13.96], [-11.26, 0.72, 17.2], [0.0, 1.44, 17.2], [-12.5, 1.44, 20.57], [-11.25, 0.72, 20.57], [-11.26, 0.71, 23.96], [-12.51, 1.43, 23.94], [-1.23, 3.61, 7.27], [-12.49, 2.89, 7.27], [-0.01, 2.88, 10.6], [-1.26, 3.6, 10.6], [-1.25, 3.61, 13.96], [0.0, 2.89, 13.96], [0.0, 2.89, 17.2], [-1.25, 3.61, 17.2], [-1.24, 3.61, 20.57], [-12.5, 2.89, 20.57], [-12.51, 2.87, 23.93], [-1.25, 3.6, 23.9], [-2.91, 2.25, 46.48], [-6.05, 3.24, 46.49], [-1.58, 3.51, 45.21], [-4.71, 1.99, 45.21], [-3.78, 4.27, 45.25], [-6.9, 1.22, 45.26], [-6.0, 3.28, 43.88], [-2.87, 2.22, 43.88], [-1.81, 0.02, 43.04], [-4.94, 1.13, 43.04], [-6.22, 4.09, 41.74], [-3.09, 1.4, 41.74], [-4.03, 3.46, 41.73], [-0.91, 2.03, 41.73], [-4.96, 1.15, 40.44], [-1.83, 0.01, 40.45], [-2.87, 2.18, 39.57], [-6.0, 3.32, 39.57], [-1.61, 3.58, 38.28], [-4.73, 1.93, 38.28], [-3.79, 4.2, 38.28], [-6.91, 1.3, 38.28], [-6.0, 3.32, 37.0], [-2.86, 2.18, 36.99], [-1.83, 0.01, 36.12], [-4.96, 1.15, 36.12], [-6.21, 4.08, 34.83], [-3.09, 1.4, 34.83], [-4.03, 3.46, 34.83], [-0.91, 2.03, 34.83], [-4.96, 1.15, 33.54], [-1.83, 0.01, 33.55], [-2.87, 2.18, 32.67], [-6.0, 3.32, 32.67], [-1.61, 3.57, 31.4], [-4.74, 1.93, 31.4], [-3.79, 4.2, 31.37], [-6.92, 1.3, 31.37], [-6.01, 3.3, 30.07], [-2.88, 2.19, 30.07], [-1.83, 0.05, 29.23], [-4.96, 1.11, 29.23], [-6.25, 4.15, 27.92], [-3.12, 1.34, 27.93], [-4.04, 3.39, 27.84], [-0.92, 2.11, 27.83], [-4.91, 1.06, 26.63], [-1.79, 0.09, 26.63], [-9.17, 2.25, 46.48], [-12.3, 3.24, 46.49], [-7.84, 3.51, 45.21], [-10.96, 1.99, 45.21], [-10.03, 4.27, 45.25], [-0.65, 1.22, 45.26], [-12.25, 3.28, 43.88], [-9.12, 2.22, 43.88], [-8.07, 0.02, 43.04], [-11.2, 1.13, 43.04], [-12.47, 4.09, 41.74], [-9.35, 1.4, 41.74], [-10.29, 3.46, 41.73], [-7.16, 2.03, 41.73], [-11.21, 1.15, 40.44], [-8.08, 0.01, 40.45], [-9.12, 2.18, 39.57], [-12.25, 3.32, 39.57], [-7.86, 3.58, 38.28], [-10.99, 1.93, 38.28], [-10.04, 4.2, 38.28], [-0.66, 1.3, 38.28], [-12.25, 3.32, 37.0], [-9.12, 2.18, 36.99], [-8.08, 0.01, 36.12], [-11.21, 1.15, 36.12], [-12.47, 4.08, 34.83], [-9.35, 1.4, 34.83], [-10.29, 3.46, 34.83], [-7.16, 2.03, 34.83], [-11.21, 1.15, 33.54], [-8.08, 0.01, 33.55], [-9.12, 2.18, 32.67], [-12.25, 3.32, 32.67], [-7.87, 3.57, 31.4], [-10.99, 1.93, 31.4], [-10.05, 4.2, 31.37], [-0.66, 1.3, 31.37], [-12.27, 3.3, 30.06], [-9.14, 2.2, 30.07], [-8.09, 0.05, 29.22], [-11.22, 1.11, 29.22], [-12.5, 4.16, 27.92], [-9.37, 1.34, 27.93], [-10.3, 3.39, 27.83], [-7.17, 2.11, 27.84], [-11.17, 1.07, 26.63], [-8.04, 0.1, 26.63]], "relaxed_positions_A": [[-9.99, 1.44, 7.27], [-8.74, 0.72, 7.27], [-8.77, 0.71, 10.6], [-10.02, 1.44, 10.6], [-10.01, 1.44, 13.96], [-8.76, 0.72, 13.96], [-8.76, 0.72, 17.2], [-10.01, 1.44, 17.2], [-10.0, 1.44, 20.52], [-8.75, 0.72, 20.52], [-8.75, 0.71, 23.83], [-10.0, 1.44, 23.85], [-11.24, 3.61, 7.27], [-9.99, 2.89, 7.27], [-10.02, 2.88, 10.6], [-11.27, 3.6, 10.6], [-11.26, 3.61, 13.96], [-10.01, 2.89, 13.96], [-10.01, 2.89, 17.2], [-11.26, 3.61, 17.2], [-11.26, 3.61, 20.52], [-10.0, 2.89, 20.52], [-10.0, 2.88, 23.84], [-11.25, 3.6, 23.87], [-7.49, 1.44, 7.27], [-6.24, 0.72, 7.27], [-6.27, 0.71, 10.6], [-7.52, 1.44, 10.6], [-7.51, 1.44, 13.96], [-6.26, 0.72, 13.96], [-6.26, 0.72, 17.2], [-7.51, 1.44, 17.2], [-7.5, 1.44, 20.51], [-6.25, 0.72, 20.51], [-6.25, 0.72, 23.81], [-7.5, 1.44, 23.82], [-8.74, 3.61, 7.27], [-7.49, 2.89, 7.27], [-7.52, 2.88, 10.6], [-8.77, 3.6, 10.6], [-8.76, 3.61, 13.96], [-7.51, 2.89, 13.96], [-7.51, 2.89, 17.2], [-8.76, 3.61, 17.2], [-8.75, 3.61, 20.52], [-7.5, 2.89, 20.51], [-7.5, 2.88, 23.82], [-8.75, 3.6, 23.81], [-4.99, 1.44, 7.27], [-3.74, 0.72, 7.27], [-3.76, 0.71, 10.6], [-5.01, 1.44, 10.6], [-5.0, 1.44, 13.96], [-3.75, 0.72, 13.96], [-3.75, 0.72, 17.2], [-5.0, 1.44, 17.2], [-5.0, 1.44, 20.51], [-3.75, 0.72, 20.51], [-3.75, 0.72, 23.81], [-5.0, 1.44, 23.76], [-6.24, 3.61, 7.27], [-4.99, 2.89, 7.27], [-5.01, 2.88, 10.6], [-6.27, 3.6, 10.6], [-6.26, 3.61, 13.96], [-5.0, 2.89, 13.96], [-5.0, 2.89, 17.2], [-6.26, 3.61, 17.2], [-6.25, 3.61, 20.51], [-5.0, 2.89, 20.51], [-5.0, 2.88, 23.8], [-6.25, 3.61, 23.84], [-2.49, 1.44, 7.27], [-1.23, 0.72, 7.27], [-1.26, 0.71, 10.6], [-2.51, 1.44, 10.6], [-2.5, 1.44, 13.96], [-1.25, 0.72, 13.96], [-1.25, 0.72, 17.2], [-2.5, 1.44, 17.2], [-2.5, 1.44, 20.52], [-1.25, 0.72, 20.52], [-1.25, 0.71, 23.83], [-2.5, 1.44, 23.84], [-3.74, 3.61, 7.27], [-2.49, 2.89, 7.27], [-2.51, 2.88, 10.6], [-3.76, 3.6, 10.6], [-3.75, 3.61, 13.96], [-2.5, 2.89, 13.96], [-2.5, 2.89, 17.2], [-3.75, 3.61, 17.2], [-3.75, 3.61, 20.51], [-2.5, 2.89, 20.52], [-2.49, 2.88, 23.82], [-3.75, 3.61, 23.82], [-12.49, 1.44, 7.27], [-11.24, 0.72, 7.27], [-11.27, 0.71, 10.6], [-0.01, 1.44, 10.6], [0.0, 1.44, 13.96], [-11.26, 0.72, 13.96], [-11.26, 0.72, 17.2], [0.0, 1.44, 17.2], [-12.51, 1.44, 20.52], [-11.25, 0.72, 20.53], [-11.25, 0.72, 23.86], [-12.51, 1.44, 23.84], [-1.23, 3.61, 7.27], [-12.49, 2.89, 7.27], [-0.01, 2.88, 10.6], [-1.26, 3.6, 10.6], [-1.25, 3.61, 13.96], [0.0, 2.89, 13.96], [0.0, 2.89, 17.2], [-1.25, 3.61, 17.2], [-1.25, 3.61, 20.52], [-12.51, 2.89, 20.53], [-12.51, 2.88, 23.83], [-1.24, 3.6, 23.81], [-2.91, 2.24, 46.46], [-6.04, 3.24, 46.47], [-1.58, 3.5, 45.19], [-4.71, 1.99, 45.19], [-3.78, 4.27, 45.23], [-6.9, 1.22, 45.23], [-5.99, 3.27, 43.86], [-2.87, 2.22, 43.86], [-1.81, 0.02, 43.02], [-4.94, 1.13, 43.02], [-6.22, 4.09, 41.72], [-3.09, 1.4, 41.72], [-4.03, 3.46, 41.71], [-0.9, 2.03, 41.7], [-4.95, 1.15, 40.42], [-1.82, 0.0, 40.42], [-2.86, 2.18, 39.55], [-5.99, 3.32, 39.55], [-1.61, 3.58, 38.26], [-4.73, 1.93, 38.26], [-3.79, 4.2, 38.26], [-6.91, 1.29, 38.26], [-5.99, 3.32, 36.97], [-2.86, 2.17, 36.97], [-1.82, 0.01, 36.1], [-4.95, 1.15, 36.1], [-6.21, 4.08, 34.81], [-3.09, 1.4, 34.81], [-4.03, 3.46, 34.81], [-0.9, 2.03, 34.81], [-4.95, 1.15, 33.52], [-1.82, 0.0, 33.53], [-2.86, 2.18, 32.65], [-5.99, 3.32, 32.65], [-1.6, 3.56, 31.36], [-4.73, 1.93, 31.36], [-3.78, 4.2, 31.37], [-6.91, 1.29, 31.37], [-6.01, 3.29, 30.05], [-2.88, 2.2, 30.06], [-1.83, 0.05, 29.24], [-4.95, 1.1, 29.23], [-6.25, 4.16, 27.9], [-3.12, 1.33, 27.91], [-4.05, 3.38, 27.85], [-0.92, 2.1, 27.86], [-4.92, 1.08, 26.65], [-1.79, 0.07, 26.66], [-9.17, 2.24, 46.46], [-12.3, 3.24, 46.47], [-7.83, 3.5, 45.19], [-10.96, 1.99, 45.19], [-10.03, 4.27, 45.23], [-0.65, 1.22, 45.23], [-12.25, 3.27, 43.86], [-9.12, 2.22, 43.86], [-8.07, 0.02, 43.02], [-11.19, 1.13, 43.02], [-12.47, 4.09, 41.72], [-9.34, 1.4, 41.72], [-10.29, 3.46, 41.71], [-7.16, 2.03, 41.7], [-11.21, 1.15, 40.42], [-8.08, 0.0, 40.42], [-9.12, 2.18, 39.55], [-12.25, 3.32, 39.55], [-7.86, 3.58, 38.26], [-10.98, 1.93, 38.26], [-10.04, 4.2, 38.26], [-0.66, 1.29, 38.26], [-12.25, 3.32, 36.97], [-9.12, 2.17, 36.97], [-8.08, 0.01, 36.1], [-11.21, 1.15, 36.1], [-12.47, 4.08, 34.81], [-9.34, 1.4, 34.81], [-10.29, 3.46, 34.81], [-7.16, 2.03, 34.81], [-11.21, 1.15, 33.52], [-8.08, 0.0, 33.53], [-9.12, 2.18, 32.65], [-12.25, 3.32, 32.65], [-7.85, 3.56, 31.36], [-10.98, 1.93, 31.36], [-10.04, 4.2, 31.37], [-0.65, 1.29, 31.37], [-12.26, 3.29, 30.06], [-9.14, 2.2, 30.06], [-8.08, 0.05, 29.23], [-11.21, 1.1, 29.24], [-12.5, 4.15, 27.91], [-9.38, 1.33, 27.91], [-10.3, 3.39, 27.85], [-7.18, 2.1, 27.85], [-11.18, 1.08, 26.66], [-8.05, 0.08, 26.65]], "largest_force_eV_per_A": 0.042}, "run_times": ["structure search with the learned potential PET-MAD and D3 (216 atoms): 1,050 s on 16 vCPUs (AMD EPYC).", "r²SCAN+rVV10 potentials and edges of a bulk crystal in our DFT code, 2 runs (4 to 16 atoms): 3 to 5 s each on 16 vCPUs (AMD EPYC).", "HSE06 band edges of a bulk crystal in our DFT code, 2 runs (4 to 16 atoms): 4 to 9 s each on 16 vCPUs (AMD EPYC, Intel Xeon).", "r²SCAN+rVV10 relaxation of a slab in our DFT code, 3 runs (96 to 216 atoms): 44 to 460 s each on 16 vCPUs (AMD EPYC).", "r²SCAN+rVV10 single point of a slab in our DFT code, 3 runs (96 to 216 atoms): 49 to 164 s each on 16 vCPUs (AMD EPYC, Intel Xeon)."]}